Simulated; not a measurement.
{"formula": "La2RhAg", "space_group": "P2_1/m", "property": "Bader charges", "method": {"name": "r²SCAN, with Bader's analysis of the density", "program": "our DFT code", "known_error": "In our tests on over 100 crystals, our DFT code's and VASP's mean charges of an element differed by 0.01 e in the median, and by about 0.3 e at most, in perchlorates, where our DFT code's match a calculation with all the electrons."}, "notes": ["A Bader charge is not an oxidation state: in a salt it's usually smaller, and in an alloy it also counts how the atoms share the space.", "Our own script averages the atoms' charges, and gives any maximum of the density on a bond between two like atoms of a non-metal or metalloid to those atoms.", "Electrons between the atoms, as in an electride, count as an atom's unless the density has a maximum there."], "values": {"mean_charges_e": {"La": 1.3, "Rh": -1.59, "Ag": -1.0}, "mean_basin_volumes_Å3": {"La": 24.4, "Rh": 27.9, "Ag": 29.9}}, "structure": {"cell": {"a": 6.117, "b": 4.498, "c": 8.284, "beta": 110.73}, "sites": [["La", "2e", 0.2164, 0.25, 0.1615], ["La", "2e", 0.2478, 0.25, 0.7237], ["Rh", "2e", 0.6969, 0.25, 0.0426], ["Ag", "2e", 0.6564, 0.25, 0.5362]], "relaxed_in": "r²SCAN", "starting_structure": "a guess, made by putting other elements into another crystal's structure, and relaxing or resizing it with learned potentials"}, "ground_state": {"method": "r²SCAN", "program": "our DFT code", "energy_above_hull_meV_per_atom": 0, "magnetic_order": "none"}, "run_times": {"this_property": ["Our DFT code, r²SCAN single point with Bader charges (8 atoms, 420 k-points): 20 s on 16 vCPUs (AMD EPYC)."]}}